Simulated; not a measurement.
{"material": "amorphous Ge₃₆Sb₅Te₄₀.₇Se₁₈.₃", "family": "chalcogenide glasses", "design": {"Ge": 36, "As": 0, "Sb": 5, "Si": 0, "Ga": 0, "chalcogens": {"Te": 69, "Se": 31}}, "nominal_atomic_percent": {"Ge": 36, "Sb": 5, "Te": 40.71, "Se": 18.29}, "method": "One small cell of this glass, which a learned potential quenched from the melt. r²SCAN-D3 in the DFT code relaxed the atoms without spin, in a cell whose volume the potential had set, and HSE06 was run on the result. A gap lies between a cell's highest filled and lowest empty levels at Γ. The gap without tail states leaves about four orbitals per hundred atoms out of each band. The formation energy is from the elements' crystals, with no correction. The quench is many orders of magnitude faster than any real melt's, and the glass has no hydrogen or pores, so a deposited film may be denser or lighter. This composition may crystallise or unmix when it is really melted. In tests r²SCAN-D3 lowered the potential's resting cells by 20 to 75 meV/atom, so the potential's structures are approximate.", "check_against_measurements": "None of these values has been checked against measurements.", "atoms_in_the_cell": {"Ge": 29, "Sb": 4, "Se": 15, "Te": 33}, "shows_crystalline_order": false, "formation_energy_ev_per_atom": -0.027, "r2scan_gap_ev": 0.55, "r2scan_gap_without_tail_states_ev": 1.139, "hse06_gap_ev": 0.87, "hse06_gap_without_tail_states_ev": 1.504, "relaxation": {"converged": true, "steps": 16, "energy_change_ev": -2.483, "largest_force_left_ev_per_angstrom": 0.028}, "structure_from_the_learned_potential": {"cubic_cell_side_angstrom": 13.708, "positions_angstrom": {"Ge": [[6.949, 4.058, 13.392], [8.342, 10.956, 5.393], [4.278, 8.587, 0.425], [9.52, 0.568, 4.893], [13.702, 6.516, 8.05], [6.707, 13.293, 12.566], [7.696, 9.686, 12.308], [7.731, 1.664, 6.331], [4.331, 4.358, 7.365], [4.655, 6.972, 3.582], [3.958, 1.252, 6.18], [3.06, 10.668, 4.523], [3.696, 11.356, 11.929], [9.542, 6.152, 2.145], [1.243, 12.486, 4.681], [2.192, 7.289, 3.645], [0.626, 1.058, 13.431], [2.439, 4.026, 1.956], [9.169, 5.48, 5.924], [0.072, 0.233, 10.428], [5.378, 4.953, 9.638], [7.853, 7.621, 5.925], [10.598, 0.788, 12.789], [9.299, 6.504, 12.256], [8.669, 5.199, 9.976], [11.593, 5.842, 5.646], [12.032, 0.732, 2.762], [5.27, 12.877, 6.451], [3.181, 7.609, 10.274]], "Sb": [[10.507, 8.435, 9.03], [3.999, 1.835, 12.767], [0.432, 10.67, 8.346], [0.446, 7.973, 1.732]], "Se": [[1.472, 8.919, 5.191], [4.825, 13.63, 11.059], [6.942, 6.687, 9.148], [5.625, 8.785, 2.475], [5.527, 7.01, 5.823], [13.571, 12.593, 6.63], [3.91, 5.637, 11.42], [12.95, 4.476, 7.085], [12.865, 13.005, 12.535], [2.66, 0.135, 0.529], [3.143, 2.369, 8.118], [5.752, 2.678, 5.343], [10.29, 12.197, 5.823], [1.787, 12.48, 9.733], [7.23, 7.337, 13.087]], "Te": [[9.686, 4.288, 0.002], [6.972, 3.144, 10.758], [11.588, 10.927, 9.645], [3.885, 10.83, 7.099], [9.665, 10.174, 0.492], [8.857, 8.887, 3.85], [8.304, 4.383, 3.764], [2.151, 1.217, 4.343], [12.999, 2.643, 1.257], [5.066, 4.749, 2.275], [2.627, 6.727, 7.815], [1.234, 2.442, 11.268], [4.943, 9.57, 10.285], [1.705, 6.037, 0.214], [11.211, 8.211, 13.156], [7.091, 13.605, 8.12], [12.067, 5.696, 3.086], [12.116, 8.278, 6.638], [2.202, 10.163, 1.248], [12.986, 6.555, 10.578], [11.88, 0.917, 8.827], [9.524, 0.219, 2.259], [9.081, 3.539, 7.642], [6.465, 12.365, 4.2], [8.005, 9.623, 7.708], [5.858, 11.119, 0.145], [6.532, 1.471, 0.709], [8.938, 12.907, 11.324], [0.985, 8.664, 11.271], [11.801, 1.865, 5.085], [13.32, 12.185, 2.637], [11.075, 2.638, 10.827], [1.707, 4.895, 4.457]]}}, "structure_relaxed_by_dft": {"cubic_cell_side_angstrom": 13.708, "positions_angstrom": {"Ge": [[7.065, 4.181, 13.418], [8.253, 10.888, 5.422], [4.703, 7.71, 0.188], [9.368, 0.554, 4.743], [13.58, 6.461, 8.047], [6.895, 13.591, 12.544], [7.936, 9.894, 12.403], [7.538, 1.622, 6.147], [4.177, 4.398, 7.373], [4.559, 7.338, 3.543], [3.838, 1.198, 6.165], [2.983, 10.431, 4.505], [3.832, 11.395, 12.184], [9.719, 6.311, 2.044], [1.261, 12.297, 4.762], [2.11, 7.155, 3.798], [0.65, 1.087, 13.488], [2.648, 3.93, 1.857], [9.008, 5.385, 5.773], [0.263, 0.248, 10.367], [5.375, 4.948, 9.648], [7.77, 7.593, 5.856], [10.768, 0.95, 12.771], [9.01, 6.567, 12.236], [8.807, 5.596, 9.839], [11.444, 5.914, 5.597], [12.028, 0.533, 2.774], [5.084, 12.796, 6.499], [3.061, 7.52, 10.69]], "Sb": [[10.784, 8.367, 9.637], [4.001, 1.942, 13.083], [0.733, 10.643, 8.392], [0.49, 7.709, 1.757]], "Se": [[1.172, 8.853, 5.179], [5.066, 0.528, 11.132], [6.791, 6.858, 9.251], [5.354, 9.088, 2.229], [5.455, 7.007, 5.721], [13.408, 12.184, 6.612], [4.0, 5.492, 11.595], [12.922, 4.51, 6.863], [12.885, 13.13, 12.479], [2.635, 0.083, 0.617], [3.263, 2.267, 8.206], [5.574, 2.525, 5.095], [10.085, 12.29, 5.845], [1.996, 12.5, 9.747], [7.364, 7.698, 13.661]], "Te": [[9.809, 4.438, 13.682], [7.309, 3.42, 10.758], [11.826, 10.94, 9.691], [3.811, 10.636, 7.091], [9.969, 10.342, 0.462], [8.885, 8.875, 3.849], [8.427, 4.411, 3.491], [1.915, 1.141, 4.456], [13.027, 2.533, 1.42], [4.956, 5.404, 1.836], [2.508, 6.815, 8.128], [1.44, 2.402, 11.336], [4.864, 9.391, 10.653], [1.092, 5.491, 0.244], [11.1, 8.162, 12.926], [6.979, 13.629, 8.065], [12.225, 5.766, 3.093], [11.977, 8.236, 6.804], [2.15, 9.95, 0.12], [12.643, 6.341, 10.434], [12.069, 0.991, 8.792], [9.505, 0.128, 2.141], [8.869, 3.451, 7.508], [6.33, 12.277, 4.242], [7.795, 9.556, 7.621], [6.17, 11.432, 0.148], [6.629, 1.63, 0.796], [9.063, 13.149, 11.232], [0.911, 8.683, 11.707], [11.707, 1.736, 5.064], [13.332, 12.015, 2.7], [11.301, 2.724, 10.794], [1.933, 4.599, 4.367]]}}, "run_times": ["a learned potential's quench at 0.5 K/ps in LAMMPS, 4 melts to a run, 4 runs (399 to 400 atoms): 4,490 to 5,214 s each on 4 vCPUs (AMD EPYC, Intel Xeon).", "a learned potential's quench of 6 small cells in LAMMPS (81 atoms): 198 s on 4 vCPUs (AMD EPYC).", "r²SCAN-D3 relaxation, 6 runs (79 to 81 atoms): 175 to 427 s each on 16 vCPUs (Intel Xeon).", "r²SCAN-D3 single point, 6 runs (79 to 81 atoms): 13 to 20 s each on 16 vCPUs (Intel Xeon).", "HSE06 single point, 6 runs (79 to 81 atoms): 39 to 79 s each on 16 vCPUs (Intel Xeon)."]}